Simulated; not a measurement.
{"property": "how strain changes a point defect's energies", "host": "zinc-blende GaAs", "formula": "GaAs", "defect": "an interstitial H", "symbol": "H_i", "method": "Plane-wave PAW DFT, in a supercell of 256 sites with one k-point away from Γ, Gaussian smearing of 0.01 eV and no symmetry, at 0 K and without vibrations, dispersion or spin–orbit coupling. Each charge starts from its own lowest site, structure and spin, which a search of many sites, rebonded shapes and random moves had found in r²SCAN and HSE06, without strain and with an older build. HSE06 relaxed the atoms to 0.005 eV/Å without strain, and to 0.01 at each strain of the series. DD-r²SCAN and r²SCAN each moved the atoms again, without strain. Each method has its own lattice and elastic constants, and its cutoff's middle is 510 eV in HSE06, 570 eV in DD-r²SCAN and 570 eV in r²SCAN. DD-r²SCAN is a dielectric-dependent global hybrid on r²SCAN, whose 8.6% of exact exchange is the inverse of r²SCAN's optical permittivity. G₀W₀ gives only the slope of the host's gap, on r²SCAN's orbitals and lattice and among 6×6×6 k-points, and warned that its gap or screening isn't converged. Each relaxed cell was searched for lower electronic states. A strained one starts from the unstrained structure and magnetic order, so another form may come lower under strain. Dipoles come from the stress less the perfect supercell's, averaged over the defect's own symmetry. Charged formation energies have Kumagai and Oba's correction, with r²SCAN's static permittivity and its slope in the strain. Their dipoles take the band edge's own slope, in place of the program's estimated offset.", "known_error": "Against measurements, and as a share of their mean size, HSE06 missed the volumes of 12 dopants in Si, Ge, GaAs and diamond by 20% on average, the pressure shifts of 16 levels in Si, Ge, GaAs and InP by 19%, and the traceless dipoles of 6 defects in Si and diamond by 26%, with every clear sign right. Most of those levels' shifts are largely the band's own. No other host was checked, and so no oxide or nitride.", "definitions": "Strain and stress are positive in tension. The conventional cell's a lies along x and its b in the plane of x and y, and tensors are listed as xx, yy, zz, yz, xz and xy. The elastic dipole is minus the formation energy's slope in the strain, with the atoms' chemical potentials fixed. The relaxation volume is that energy's slope in the pressure, where 1 Å³ is 6.24 meV/GPa. It's the crystal's change of volume at a fixed number of sites. An atom's listed neighbours are only its nearest, and may leave out bonds that are over about a tenth longer. A charged defect's values depend on where its electrons go, and have the Fermi level tied to the valence band's top unless they name the conduction band. Where a strain splits either edge, dipoles and slopes take its mean, while the series takes the highest valence state and the lowest conduction one. Under biaxial strain the crystal is a film on the named plane with a free face, and under uniaxial stress a bar along the named direction with free sides, both by linear elasticity. Slopes are for the printed orientation under each equivalent plane or direction. The series takes at each sign the one that lowers the energy most, as if the defect could turn. Each charge is oriented and turned by itself, so the difference of two charges' printed slopes needn't be a level's.", "notes": [], "host_crystal": {"space_group": "F-43m", "a_b_c_Å": {"HSE06": [5.683, 5.683, 5.683], "DD-r²SCAN": [5.658, 5.658, 5.658], "r²SCAN": [5.668, 5.668, 5.668]}, "volume_per_atom_Å3": {"HSE06": 22.95, "DD-r²SCAN": 22.64, "r²SCAN": 22.76}, "bulk_modulus_GPa": {"HSE06": 72, "DD-r²SCAN": 75, "r²SCAN": 72}, "elastic_constants_in_HSE06_GPa": {"C11": 117, "C12": 50, "C44": 60}, "band_gap_eV": {"HSE06": 1.29, "DD-r²SCAN": 1.4, "r²SCAN": 0.96}, "gap_under_pressure_meV_per_GPa": {"HSE06": 118.0, "DD-r²SCAN": 113.3, "r²SCAN": 110.7, "G₀W₀": 123.9}, "dipole_to_add_per_unit_charge_for_the_conduction_band_in_HSE06_eV": [8.5, 8.5, 8.5, 0.0, 0.0, 0.0]}, "states": [{"charge": 1, "net_spin_μB": 0, "structure_in_HSE06": {"point_group_within_0.04_Å": "3m", "in_words": "One H lies between the sites, with 1 As at 1.53 Å and 1 Ga at 1.88 Å. The host's other largest moves are Ga by 0.56 Å and As by 0.39 Å.", "nearest_atoms_Å": ["H 0.00 0.00 0.00", "As 0.88 -0.88 0.89", "Ga -1.09 1.09 -1.09"]}, "Bader_charges_and_volumes_in_HSE06": "H -0.34 e and 7.6 Å³; the perfect host's As -0.81 e and 29.4 Å³; the perfect host's Ga +0.81 e and 16.5 Å³", "elastic_dipole_eV": {"HSE06": [5.9, 5.9, 5.9, -1.3, 1.3, -1.3], "DD-r²SCAN": [6.0, 6.0, 6.0, -1.3, 1.3, -1.3], "r²SCAN": [5.9, 5.9, 5.9, -1.3, 1.3, -1.3]}, "relaxation_volume_Å3": {"HSE06": 13.1, "DD-r²SCAN": 12.9, "r²SCAN": 13.1}, "relaxation_volume_with_the_Fermi_level_at_the_conduction_band_Å3": {"HSE06": 32.0, "DD-r²SCAN": 31.1, "r²SCAN": 30.8}, "slopes_of_the_formation_energy": {"meV_per_%_of_biaxial_strain": {"(0 0 1), (0 1 0), (1 0 0)": {"HSE06": -68, "DD-r²SCAN": -69, "r²SCAN": -68}}, "meV_per_%_of_strain_under_uniaxial_stress": {"[1 1 0], [1 0 -1], [0 1 1]": {"HSE06": -20, "DD-r²SCAN": -21, "r²SCAN": -20}, "[1 -1 0], [0 1 -1], [1 0 1]": {"HSE06": -47, "DD-r²SCAN": -47, "r²SCAN": -46}}}}, {"charge": -1, "net_spin_μB": 0, "structure_in_HSE06": {"point_group_within_0.04_Å": "3m", "in_words": "One H lies between the sites, with 1 Ga at 1.67 Å. One Ga has 1 H at 1.67 Å and 3 As at 2.44 Å, and lies 0.71 Å from a site of Ga, which in the perfect crystal has 4 neighbours at a mean 2.46 Å.", "nearest_atoms_Å": ["Ga -0.48 -0.48 -0.48", "H 0.48 0.48 0.48", "As -2.42 0.57 0.57", "As 0.57 0.57 -2.42", "As 0.57 -2.42 0.57"]}, "Bader_charges_and_volumes_in_HSE06": "H -0.49 e and 6.9 Å³; Ga +0.92 e and 14.7 Å³", "elastic_dipole_eV": {"HSE06": [1.4, 1.4, 1.4, -0.3, -0.3, -0.3], "DD-r²SCAN": [1.5, 1.5, 1.5, -0.4, -0.4, -0.4], "r²SCAN": [1.4, 1.4, 1.4, -0.4, -0.4, -0.4]}, "relaxation_volume_Å3": {"HSE06": 3.1, "DD-r²SCAN": 3.1, "r²SCAN": 3.0}, "relaxation_volume_with_the_Fermi_level_at_the_conduction_band_Å3": {"HSE06": -15.8, "DD-r²SCAN": -15.0, "r²SCAN": -14.7}, "slopes_of_the_formation_energy": {"meV_per_%_of_biaxial_strain": {"(0 0 1), (0 1 0), (1 0 0)": {"HSE06": -16, "DD-r²SCAN": -17, "r²SCAN": -16}}, "meV_per_%_of_strain_under_uniaxial_stress": {"[1 1 0], [0 1 1], [1 0 1]": {"HSE06": -4, "DD-r²SCAN": -4, "r²SCAN": -4}, "[1 -1 0], [1 0 -1], [0 1 -1]": {"HSE06": -11, "DD-r²SCAN": -12, "r²SCAN": -12}}}}], "levels": [{"transition": "(+1/-1)", "above_the_valence_band_eV": {"HSE06": 0.93, "DD-r²SCAN": 0.89, "r²SCAN": 0.7}, "growth_of_its_distance_from_the_valence_band_meV_per_GPa": {"HSE06": -31, "DD-r²SCAN": -30, "r²SCAN": -31}, "growth_of_its_distance_from_the_conduction_band_meV_per_GPa": {"HSE06": 149, "DD-r²SCAN": 144, "r²SCAN": 142}}], "agreement_of_the_methods": "Each of the defect's volumes and slopes has 3 methods. Of the 11 that aren't close to zero, they agree on every sign, and their range is a median 4% of the largest size. They agree on the order of the charges' volumes.", "series_in_HSE06": {"hydrostatic_pressure": {"volume_change_%": [-1.5, 0.0, 1.5], "pressure_GPa": [1.12, 0.0, -1.04], "band_gap_eV": [1.413, 1.285, 1.158], "charge_+1": {"change_in_formation_energy_meV": [90, 0, -86], "the_same_at_the_conduction_band_meV": [218, 0, -214], "mean_distance_from_H_to_its_1_nearest_As_Å": [1.528, 1.531, 1.534]}, "charge_-1": {"change_in_formation_energy_meV": [19, 0, -22], "mean_distance_from_H_to_its_1_nearest_Ga_Å": [1.675, 1.668, 1.66]}, "(+1/-1)_above_the_valence_band_eV": [0.892, 0.927, 0.959]}, "biaxial_strain_on_(0 0 1)_unless_another_is_named": {"strain_%": [-2.0, -1.0, 0.0, 1.0, 2.0], "stress_GPa": [-2.67, -1.29, 0.0, 1.2, 2.32], "volume_change_per_unit_strain": 1.15, "band_gap_eV": [1.393, 1.343, 1.285, 1.115, 0.947], "rise_of_the_valence_top_beyond_its_mean_slope_meV": [83, 39, 0, 72, 139], "what_spin–orbit_coupling_would_add_to_that_rise_meV": [1, 0, 0, -30, -49], "charge_+1": {"change_in_formation_energy_meV": [205, 104, 0, 2, -4], "the_same_at_the_conduction_band_meV": [313, 162, 0, -168, -342], "mean_distance_from_H_to_its_1_nearest_As_Å": [1.53, 1.53, 1.531, 1.533, 1.535]}, "charge_-1": {"change_in_formation_energy_meV": [-53, -24, 0, -88, -172], "mean_distance_from_H_to_its_1_nearest_Ga_Å": [1.674, 1.67, 1.668, 1.664, 1.659]}, "(+1/-1)_above_the_valence_band_eV": [0.798, 0.864, 0.927, 0.883, 0.843]}, "uniaxial_stress_along_[1 1 0]_unless_another_is_named": {"strain_%": [-1.0, 0.0, 1.0], "stress_GPa": [-1.25, 0.0, 1.19], "volume_change_per_unit_strain": 0.56, "band_gap_eV": [1.271, 1.285, 1.201], "rise_of_the_valence_top_beyond_its_mean_slope_meV": [60, 0, 34], "what_spin–orbit_coupling_would_add_to_that_rise_meV": [-25, 0, -7], "charge_+1": {"direction": ["[1 1 0]", null, "[1 -1 0]"], "change_in_formation_energy_meV": [79, 0, -15], "the_same_at_the_conduction_band_meV": [65, 0, -99], "mean_distance_from_H_to_its_1_nearest_As_Å": [1.531, 1.531, 1.533]}, "charge_-1": {"direction": ["[1 1 0]", null, "[1 -1 0]"], "change_in_formation_energy_meV": [-57, 0, -46], "mean_distance_from_H_to_its_1_nearest_Ga_Å": [1.67, 1.668, 1.667]}, "(+1/-1)_above_the_valence_band_eV": [0.859, 0.927, 0.912]}}, "run_times": ["HSE06 relaxation and search for lower states of the perfect supercell, in the DFT code (256 atoms): 126 s on one H200.", "HSE06 relaxation and search for lower states, in the DFT code, 2 runs (257 atoms): 133 to 143 s each on one H200.", "HSE06 relaxations and searches for lower states under strain of the perfect supercell, in the DFT code (256 atoms): 252 s on one H100.", "HSE06 relaxations and searches for lower states under strain of the perfect supercell, in the DFT code, 3 runs (256 atoms): 242 to 459 s each on one H200.", "HSE06 relaxations and searches for lower states under strain, in the DFT code, 2 runs (257 atoms): 1,042 to 1,065 s each on one H200.", "DD-r²SCAN relaxation and search for lower states of the perfect supercell, in the DFT code (256 atoms): 180 s on one H100.", "DD-r²SCAN relaxation and search for lower states, in the DFT code, 2 runs (257 atoms): 187 to 192 s each on one H200.", "r²SCAN relaxation and search for lower states of the perfect supercell, in the DFT code (256 atoms): 332 s on 32 vCPUs (AMD EPYC).", "r²SCAN relaxation and search for lower states, in the DFT code, 2 runs (257 atoms): 371 to 463 s each on 32 vCPUs (AMD EPYC)."]}